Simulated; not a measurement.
{"material": "P2₁/m TiS₃(001) on P2₁/c As₂Se₃(010)", "family": "junctions of semiconductors and insulators", "design": {"substrate": "As2Se3", "film": "TiS3", "fit": 1}, "method": "One abrupt interface between two stoichiometric slabs in vacuum, at 0 K, with the film strained to the substrate. Indices are on the axes of each space group's standard setting. Each crystal was relaxed beforehand in r²SCAN+rVV10 in VASP. The learned potential PET-MAD ranked its faces and endings, and with D3 chose the arrangement, and but for magnetic metals and some other magnets set the film's thinning and inner displacements and each slab's far face, which DFT holds as they are. r²SCAN+rVV10 in our DFT code (PAW, 480 eV, dipole correction) relaxed up to 6 Å on each side of the interface, and the same atoms of each slab alone, for up to three pairs of endings. The values are those of the pair with the highest work of separation less the cost of its two cuts, which is the potential's less what the bare slabs gain in DFT. Band edges are those of the unstrained bulk crystals in HSE06, plus any spin–orbit shift from r²SCAN in VASP, lined up by the atoms' potentials in each slab's middle, and followed to the interface along any field there.", "check_against_measurements": {"summary": "The valence offsets were compared with published measurements on 103 pairs, whatever face was measured, and the conduction offsets on 40, many of them derived from measured gaps. They were 0.91 and 0.93 eV off (root mean square). Half of the valence offsets were within 0.38 eV, but 19 missed by over 1 eV, and the worst by 3.9 eV. Sorted afterwards, those with a face that is said to be made neutral by a partly filled plane, or with a warning of a field, did no better than predicting no change, and those with a gap of over 6 eV were about 1.2 eV off. The work and the dipole are unchecked. About a fifth of the library was added after this comparison: most of its magnets, ordered alloys and semimetals, every crystal of over 24 atoms, and those with Pr, Nd or a noble gas.", "properties": {"valence offset": {"bar": "missed, with a mean error in a change of 0.92 eV, against a bar of 0.35 and 1.76 for predicting no change", "least_change_taken_as_resolved": "0.95 eV"}, "conduction offset": {"bar": "missed, with a mean error in a change of 0.70 eV, against a bar of 0.35 and 1.42 for predicting no change", "least_change_taken_as_resolved": "0.95 eV"}}}, "warnings": ["Nothing tests how far the two crystals would react in time, or whether this interface could be grown. Other faces, endings or oxygen contents can give very different values."], "substrate": {"formula": "As2Se3", "space_group": "P2_1/c", "lattice_lengths_A": [4.306, 9.982, 12.828], "face": "(010)", "cells_in_the_ending": 1, "outer_planes_before_relaxing": "Se₂, As₂Se at 1.0 Å, As₂Se at 2.2 Å, Se₂ at 3.0 Å", "on_the_relaxed_bare_face": "each element's outermost atom lies at a depth of 0.0 Å for Se and 0.8 Å for As", "hse06_gap_eV": 1.96, "r2scan_rvv10_gap_without_spin_orbit_coupling_eV": 1.47, "spin_orbit_coupling_included": true, "bare_ionisation_energy_eV": 5.66, "bare_electron_affinity_eV": 3.69}, "film": {"formula": "TiS3", "space_group": "P2_1/m", "lattice_lengths_A": [4.988, 3.403, 8.81], "face": "(001)", "cells_in_the_ending": 1, "outer_planes_before_relaxing": "S₂, Ti at 1.5 Å, S at 2.4 Å", "on_the_relaxed_bare_face": "each element's outermost atom lies at a depth of 0.0 Å for S and 1.5 Å for Ti", "note": "The lattice lengths are the unstrained crystal's, and the bare levels the strained film's.", "hse06_gap_eV": 1.09, "r2scan_rvv10_gap_without_spin_orbit_coupling_eV": 0.49, "spin_orbit_coupling_included": false, "bare_ionisation_energy_eV": 5.92, "bare_electron_affinity_eV": 4.83}, "fit": "6 cells of TiS₃(001) on 2 of As₂Se₃(010), with [1-20] along [100], in 104.4 Å² and 244 atoms; the film is strained by +2.8% and −0.2% in the plane and −0.6% along its normal", "values": {"valence_offset_eV": -0.26, "conduction_offset_eV": -1.13, "work_of_separation_J_per_m2": 0.29, "shortest_distance_across_A": 3.38, "interface_dipole_eV": 0.0, "alignment": "staggered (type II), with the lower conduction edge in TiS₃ and the higher valence edge in As₂Se₃"}, "standard_errors": {}, "definitions": {"valence_offset_eV": "The film's valence edge less the substrate's.", "conduction_offset_eV": "The film's conduction edge less the substrate's.", "work_of_separation_J_per_m2": "The energy to part the interface into two relaxed slabs, with the film still strained.", "shortest_distance_across_A": "The shortest distance between an atom of the substrate and one of the film.", "interface_dipole_eV": "How far joining raises the film's levels against the substrate's, from where a common vacuum level puts them."}, "search": ["the learned potential PET-MAD, with D3's dispersion, relaxed 32 placings, and has a work of separation of 0.28 J/m² for this one", "As₂Se₃ ends, before relaxing and in one cell of its face, in Se₂, As₂Se at 1.0 Å, As₂Se at 2.2 Å, Se₂ at 3.0 Å", "TiS₃ ends, before relaxing and in one cell of its face, in S₂, Ti at 1.5 Å, S at 2.4 Å"], "other_endings": [], "bonding": "shortest distance across 3.38 Å (S–Se, the film's atom first); contacts within 1.17 times their covalent radii and 0.7 Å of both atoms' shortest: none", "structure": {"cell_A": [[8.613, 0.0, 0.0], [-0.109, 12.122, 0.0], [0.0, 0.0, 64.0]], "symbols": "Se Se As As Se Se As As Se Se Se Se As As Se Se As As Se Se Se Se As As Se Se As As Se Se Se Se As As Se Se As As Se Se Se Se As As Se Se As As Se Se Se Se As As Se Se As As Se Se Se Se As As Se Se As As Se Se Se Se As As Se Se As As Se Se Se Se As As Se Se As As Se Se Se Se As As Se Se As As Se Se S S Ti S S Ti S S S S Ti S S Ti S S S S Ti S S Ti S S S S Ti S S Ti S S S S Ti S S Ti S S S S Ti S S Ti S S S S Ti S S Ti S S S S Ti S S Ti S S S S Ti S S Ti S S S S Ti S S Ti S S S S Ti S S Ti S S S S Ti S S Ti S S S S Ti S S Ti S S S S Ti S S Ti S S S S Ti S S Ti S S S S Ti S S Ti S S S S Ti S S Ti S S S S Ti S S Ti S S", "substrate_atoms": 100, "positions_from_the_learned_potential_A": [[2.31, 10.37, 7.56], [2.38, 4.96, 7.72], [3.85, 12.05, 8.41], [3.94, 3.3, 8.55], [0.33, 7.64, 8.61], [2.53, 1.57, 9.55], [1.75, 9.35, 9.64], [1.75, 6.02, 9.76], [0.17, 11.0, 10.47], [0.22, 4.33, 10.64], [4.12, 7.92, 12.54], [4.18, 1.18, 12.83], [2.62, 6.2, 13.39], [2.61, 2.86, 13.61], [1.81, 10.65, 13.66], [4.01, 4.59, 14.62], [0.4, 8.92, 14.66], [0.52, 0.13, 14.88], [1.97, 7.25, 15.44], [2.02, 1.86, 15.73], [2.17, 10.26, 17.54], [2.23, 4.88, 17.82], [3.68, 11.99, 18.38], [3.8, 3.2, 18.6], [0.18, 7.53, 18.65], [2.39, 1.47, 19.61], [1.59, 9.26, 19.65], [1.58, 5.93, 19.87], [0.02, 10.94, 20.44], [0.07, 4.2, 20.72], [4.12, 7.92, 22.53], [4.18, 1.18, 22.81], [2.62, 6.2, 23.37], [2.61, 2.86, 23.59], [1.81, 10.65, 23.64], [4.01, 4.59, 24.6], [0.4, 8.92, 24.64], [0.52, 0.13, 24.86], [1.97, 7.25, 25.43], [2.02, 1.86, 25.71], [2.38, 10.33, 27.62], [2.47, 4.96, 27.78], [3.89, 12.05, 28.46], [4.01, 3.27, 28.57], [0.38, 7.61, 28.78], [2.58, 1.56, 29.6], [1.79, 9.35, 29.74], [1.84, 5.95, 29.87], [0.22, 11.05, 30.46], [0.32, 4.21, 30.62], [6.62, 10.37, 7.56], [6.69, 4.96, 7.72], [8.16, 12.05, 8.41], [8.25, 3.3, 8.55], [4.64, 7.64, 8.61], [6.84, 1.57, 9.55], [6.05, 9.35, 9.64], [6.05, 6.02, 9.76], [4.48, 11.0, 10.47], [4.52, 4.33, 10.64], [8.43, 7.92, 12.54], [8.48, 1.18, 12.83], [6.92, 6.2, 13.39], [6.91, 2.86, 13.61], [6.11, 10.65, 13.66], [8.32, 4.59, 14.62], [4.71, 8.92, 14.66], [4.82, 0.13, 14.88], [6.28, 7.25, 15.44], [6.33, 1.86, 15.73], [6.48, 10.26, 17.54], [6.53, 4.88, 17.82], [7.99, 11.99, 18.38], [8.1, 3.2, 18.6], [4.49, 7.53, 18.65], [6.7, 1.47, 19.61], [5.9, 9.26, 19.65], [5.89, 5.93, 19.87], [4.33, 10.94, 20.44], [4.38, 4.2, 20.72], [8.43, 7.92, 22.53], [8.48, 1.18, 22.81], [6.92, 6.2, 23.37], [6.91, 2.86, 23.59], [6.11, 10.65, 23.64], [8.32, 4.59, 24.6], [4.71, 8.92, 24.64], [4.82, 0.13, 24.86], [6.28, 7.25, 25.43], [6.33, 1.86, 25.71], [6.65, 10.31, 27.61], [6.74, 4.97, 27.8], [8.18, 12.05, 28.4], [8.3, 3.27, 28.52], [4.69, 7.61, 28.83], [6.91, 1.55, 29.58], [6.1, 9.36, 29.76], [6.14, 5.95, 29.91], [4.53, 11.04, 30.53], [4.59, 4.24, 30.68], [8.01, 11.53, 56.43], [6.37, 1.79, 56.44], [7.22, 3.63, 54.96], [0.06, 1.6, 54.05], [5.79, 2.61, 53.22], [7.25, 0.59, 52.31], [8.09, 2.44, 50.84], [0.64, 0.77, 50.82], [5.88, 2.53, 47.77], [7.04, 0.87, 47.76], [7.88, 2.71, 46.29], [0.72, 0.68, 45.38], [6.46, 1.7, 44.54], [7.8, 11.79, 43.63], [0.14, 1.52, 42.16], [7.01, 3.89, 42.14], [6.54, 1.61, 39.09], [7.59, 12.07, 39.08], [8.54, 1.79, 37.6], [7.09, 3.81, 36.71], [7.12, 0.78, 35.87], [5.65, 2.8, 34.98], [0.8, 0.61, 33.51], [7.65, 2.97, 33.51], [8.06, 5.47, 56.43], [6.32, 7.85, 56.44], [7.16, 9.69, 54.96], [0.01, 7.66, 54.05], [5.74, 8.68, 53.22], [7.19, 6.65, 52.31], [8.04, 8.5, 50.84], [0.58, 6.84, 50.82], [5.82, 8.59, 47.77], [6.99, 6.93, 47.76], [7.83, 8.77, 46.29], [0.67, 6.74, 45.38], [6.4, 7.76, 44.54], [7.86, 5.73, 43.63], [0.09, 7.58, 42.16], [6.95, 9.96, 42.14], [6.48, 7.67, 39.09], [7.65, 6.01, 39.08], [8.49, 7.85, 37.6], [7.04, 9.87, 36.7], [7.06, 6.84, 35.86], [5.61, 8.86, 34.95], [0.74, 6.66, 33.47], [7.63, 9.04, 33.47], [2.35, 1.43, 56.43], [0.61, 3.81, 56.44], [1.46, 5.65, 54.96], [2.91, 3.62, 54.05], [0.03, 4.63, 53.22], [1.49, 2.61, 52.31], [2.33, 4.46, 50.84], [3.49, 2.79, 50.82], [0.12, 4.55, 47.77], [1.28, 2.89, 47.76], [2.12, 4.73, 46.29], [3.57, 2.7, 45.38], [0.7, 3.72, 44.54], [2.15, 1.69, 43.63], [2.99, 3.54, 42.16], [1.25, 5.91, 42.14], [0.78, 3.63, 39.09], [1.94, 1.97, 39.08], [2.78, 3.81, 37.6], [1.33, 5.84, 36.7], [1.35, 2.8, 35.87], [8.51, 4.82, 34.97], [3.62, 2.61, 33.52], [1.92, 5.01, 33.5], [2.3, 7.49, 56.43], [0.56, 9.87, 56.44], [1.4, 11.71, 54.96], [2.86, 9.68, 54.05], [-0.02, 10.7, 53.22], [1.43, 8.68, 52.31], [2.28, 10.52, 50.84], [3.44, 8.86, 50.82], [0.06, 10.61, 47.77], [1.23, 8.95, 47.76], [2.07, 10.79, 46.29], [3.52, 8.76, 45.38], [0.64, 9.78, 44.54], [2.1, 7.75, 43.63], [2.94, 9.6, 42.16], [1.19, 11.98, 42.14], [0.72, 9.69, 39.09], [1.89, 8.03, 39.08], [2.73, 9.87, 37.6], [1.28, 11.89, 36.71], [1.3, 8.86, 35.86], [8.47, 10.88, 34.96], [3.59, 8.68, 33.48], [1.87, 11.08, 33.48], [5.21, 3.45, 56.43], [3.47, 5.83, 56.44], [4.31, 7.67, 54.96], [5.76, 5.64, 54.05], [2.89, 6.65, 53.22], [4.34, 4.63, 52.31], [5.18, 6.48, 50.84], [6.34, 4.82, 50.82], [2.97, 6.57, 47.77], [4.13, 4.91, 47.76], [4.97, 6.75, 46.29], [6.43, 4.72, 45.38], [3.55, 5.74, 44.54], [5.0, 3.71, 43.63], [5.85, 5.56, 42.16], [4.1, 7.93, 42.14], [3.63, 5.65, 39.09], [4.8, 3.99, 39.08], [5.64, 5.83, 37.6], [4.19, 7.85, 36.69], [4.21, 4.82, 35.87], [2.76, 6.85, 34.96], [6.5, 4.64, 33.51], [4.77, 7.03, 33.45], [5.15, 9.51, 56.43], [3.41, 11.89, 56.44], [4.37, 1.61, 54.96], [5.71, 11.71, 54.05], [2.94, 0.59, 53.22], [4.29, 10.7, 52.31], [5.24, 0.42, 50.84], [6.29, 10.88, 50.82], [3.02, 0.51, 47.77], [4.08, 10.97, 47.76], [5.03, 0.69, 46.29], [6.37, 10.79, 45.38], [3.49, 11.8, 44.54], [4.95, 9.77, 43.63], [5.79, 11.62, 42.16], [4.15, 1.87, 42.14], [3.58, 11.71, 39.09], [4.74, 10.05, 39.08], [5.58, 11.89, 37.6], [4.24, 1.79, 36.71], [4.16, 10.88, 35.86], [2.81, 0.78, 34.98], [6.45, 10.7, 33.49], [4.83, 0.99, 33.48]], "relaxed_positions_A": [[2.31, 10.37, 7.56], [2.38, 4.96, 7.72], [3.85, 12.05, 8.41], [3.94, 3.3, 8.55], [0.33, 7.64, 8.61], [2.53, 1.57, 9.55], [1.75, 9.35, 9.64], [1.75, 6.02, 9.76], [0.17, 11.0, 10.47], [0.22, 4.33, 10.64], [4.12, 7.92, 12.54], [4.18, 1.18, 12.83], [2.62, 6.2, 13.39], [2.61, 2.86, 13.61], [1.81, 10.65, 13.66], [4.01, 4.59, 14.62], [0.4, 8.92, 14.66], [0.52, 0.13, 14.88], [1.97, 7.25, 15.44], [2.02, 1.86, 15.73], [2.17, 10.26, 17.54], [2.23, 4.88, 17.82], [3.68, 11.99, 18.38], [3.8, 3.2, 18.6], [0.18, 7.53, 18.65], [2.39, 1.47, 19.61], [1.59, 9.26, 19.65], [1.58, 5.93, 19.87], [0.02, 10.94, 20.44], [0.07, 4.2, 20.72], [4.12, 7.92, 22.53], [4.18, 1.18, 22.81], [2.62, 6.2, 23.37], [2.61, 2.86, 23.59], [1.81, 10.65, 23.64], [4.01, 4.59, 24.6], [0.4, 8.92, 24.64], [0.52, 0.13, 24.86], [1.97, 7.25, 25.43], [2.02, 1.86, 25.71], [2.38, 10.28, 27.62], [2.47, 4.96, 27.79], [3.86, 12.04, 28.44], [4.0, 3.25, 28.56], [0.38, 7.59, 28.74], [2.59, 1.54, 29.62], [1.76, 9.33, 29.74], [1.81, 5.94, 29.87], [0.21, 11.05, 30.46], [0.31, 4.19, 30.62], [6.62, 10.37, 7.56], [6.69, 4.96, 7.72], [8.16, 12.05, 8.41], [8.25, 3.3, 8.55], [4.64, 7.64, 8.61], [6.84, 1.57, 9.55], [6.05, 9.35, 9.64], [6.05, 6.02, 9.76], [4.48, 11.0, 10.47], [4.52, 4.33, 10.64], [8.43, 7.92, 12.54], [8.48, 1.18, 12.83], [6.92, 6.2, 13.39], [6.91, 2.86, 13.61], [6.11, 10.65, 13.66], [8.32, 4.59, 14.62], [4.71, 8.92, 14.66], [4.82, 0.13, 14.88], [6.28, 7.25, 15.44], [6.33, 1.86, 15.73], [6.48, 10.26, 17.54], [6.53, 4.88, 17.82], [7.99, 11.99, 18.38], [8.1, 3.2, 18.6], [4.49, 7.53, 18.65], [6.7, 1.47, 19.61], [5.9, 9.26, 19.65], [5.89, 5.93, 19.87], [4.33, 10.94, 20.44], [4.38, 4.2, 20.72], [8.43, 7.92, 22.53], [8.48, 1.18, 22.81], [6.92, 6.2, 23.37], [6.91, 2.86, 23.59], [6.11, 10.65, 23.64], [8.32, 4.59, 24.6], [4.71, 8.92, 24.64], [4.82, 0.13, 24.86], [6.28, 7.25, 25.43], [6.33, 1.86, 25.71], [6.65, 10.28, 27.62], [6.73, 4.96, 27.81], [8.16, 12.04, 28.39], [8.29, 3.25, 28.51], [4.69, 7.59, 28.77], [6.91, 1.54, 29.6], [6.08, 9.33, 29.76], [6.12, 5.94, 29.91], [4.53, 11.05, 30.51], [4.59, 4.22, 30.67], [8.0, 11.54, 56.44], [6.37, 1.8, 56.45], [7.21, 3.64, 54.97], [0.06, 1.61, 54.06], [5.79, 2.62, 53.24], [7.24, 0.6, 52.33], [8.09, 2.45, 50.86], [0.63, 0.78, 50.83], [5.87, 2.54, 47.79], [7.04, 0.87, 47.78], [7.88, 2.71, 46.3], [0.72, 0.69, 45.39], [6.45, 1.7, 44.55], [7.8, 11.8, 43.64], [0.14, 1.53, 42.17], [7.0, 3.9, 42.15], [6.53, 1.62, 39.1], [7.59, 12.08, 39.09], [8.54, 1.79, 37.62], [7.09, 3.82, 36.72], [7.11, 0.78, 35.87], [5.65, 2.81, 34.97], [0.8, 0.61, 33.5], [7.65, 2.97, 33.5], [8.06, 5.48, 56.44], [6.31, 7.86, 56.45], [7.16, 9.7, 54.97], [0.0, 7.67, 54.06], [5.73, 8.68, 53.24], [7.19, 6.66, 52.33], [8.03, 8.51, 50.86], [0.58, 6.84, 50.83], [5.82, 8.6, 47.79], [6.98, 6.94, 47.78], [7.82, 8.78, 46.3], [0.66, 6.75, 45.39], [6.4, 7.76, 44.55], [7.85, 5.74, 43.64], [0.08, 7.59, 42.17], [6.95, 9.96, 42.15], [6.48, 7.68, 39.1], [7.64, 6.01, 39.09], [8.49, 7.86, 37.62], [7.03, 9.87, 36.7], [7.06, 6.85, 35.86], [5.61, 8.86, 34.95], [0.74, 6.66, 33.45], [7.63, 9.05, 33.46], [2.35, 1.44, 56.44], [0.61, 3.82, 56.45], [1.45, 5.66, 54.97], [2.91, 3.63, 54.06], [0.03, 4.64, 53.24], [1.48, 2.62, 52.33], [2.33, 4.47, 50.86], [3.49, 2.8, 50.83], [0.11, 4.56, 47.79], [1.28, 2.89, 47.78], [2.12, 4.74, 46.3], [3.57, 2.71, 45.39], [0.69, 3.72, 44.55], [2.15, 1.7, 43.64], [2.99, 3.55, 42.17], [1.24, 5.92, 42.15], [0.77, 3.64, 39.1], [1.94, 1.97, 39.09], [2.78, 3.81, 37.62], [1.33, 5.84, 36.71], [1.35, 2.8, 35.87], [8.51, 4.82, 34.96], [3.62, 2.61, 33.51], [1.92, 5.0, 33.5], [2.3, 7.5, 56.44], [0.55, 9.88, 56.45], [1.4, 11.72, 54.97], [2.85, 9.69, 54.06], [-0.03, 10.7, 53.24], [1.43, 8.68, 52.33], [2.27, 10.53, 50.86], [3.43, 8.86, 50.83], [0.06, 10.62, 47.79], [1.22, 8.96, 47.78], [2.06, 10.8, 46.3], [3.52, 8.77, 45.39], [0.64, 9.79, 44.55], [2.09, 7.76, 43.64], [2.93, 9.61, 42.17], [1.19, 11.98, 42.15], [0.72, 9.7, 39.1], [1.88, 8.03, 39.09], [2.73, 9.88, 37.62], [1.27, 11.89, 36.72], [1.3, 8.86, 35.86], [8.47, 10.89, 34.96], [3.59, 8.69, 33.46], [1.86, 11.07, 33.47], [5.2, 3.46, 56.44], [3.46, 5.84, 56.45], [4.31, 7.68, 54.97], [5.76, 5.65, 54.06], [2.88, 6.66, 53.24], [4.34, 4.64, 52.33], [5.18, 6.49, 50.86], [6.34, 4.82, 50.83], [2.96, 6.58, 47.79], [4.13, 4.91, 47.78], [4.97, 6.76, 46.3], [6.42, 4.73, 45.39], [3.54, 5.74, 44.55], [5.0, 3.72, 43.64], [5.84, 5.57, 42.17], [4.09, 7.94, 42.15], [3.63, 5.66, 39.1], [4.79, 3.99, 39.09], [5.63, 5.83, 37.62], [4.18, 7.85, 36.7], [4.21, 4.83, 35.87], [2.75, 6.85, 34.95], [6.5, 4.65, 33.5], [4.77, 7.03, 33.44], [5.15, 9.52, 56.44], [3.41, 11.9, 56.45], [4.36, 1.62, 54.97], [5.71, 11.71, 54.06], [2.94, 0.6, 53.24], [4.28, 10.7, 52.33], [5.23, 0.43, 50.86], [6.28, 10.88, 50.83], [3.02, 0.52, 47.79], [4.07, 10.98, 47.78], [5.02, 0.69, 46.3], [6.37, 10.79, 45.39], [3.49, 11.81, 44.55], [4.94, 9.78, 43.64], [5.79, 11.63, 42.17], [4.15, 1.88, 42.15], [3.57, 11.72, 39.1], [4.74, 10.06, 39.09], [5.58, 11.9, 37.62], [4.23, 1.79, 36.72], [4.16, 10.88, 35.86], [2.82, 0.78, 34.97], [6.45, 10.71, 33.48], [4.83, 0.98, 33.48]], "largest_force_eV_per_A": 0.018}, "run_times": ["structure search with the learned potential PET-MAD and D3 (244 atoms): 412 s on 16 vCPUs (AMD EPYC).", "r²SCAN+rVV10 potentials and edges of a bulk crystal in our DFT code, 2 runs (8 to 20 atoms): 4 to 7 s each on 16 vCPUs (AMD EPYC).", "HSE06 band edges of a bulk crystal in our DFT code, 2 runs (8 to 20 atoms): 6 to 35 s each on 16 vCPUs (AMD EPYC).", "r²SCAN+rVV10 relaxation of a slab in our DFT code, 3 runs (100 to 244 atoms): 170 to 827 s each on 16 vCPUs (Intel Xeon).", "r²SCAN+rVV10 single point of a slab in our DFT code (244 atoms): 286 s on 60 vCPUs (Intel Xeon).", "r²SCAN+rVV10 single point of a slab in our DFT code, 2 runs (100 to 144 atoms): 136 to 159 s each on 16 vCPUs (Intel Xeon)."]}